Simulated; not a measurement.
{"series": "Adsorption of BCl3 on bixbyite In₂O₃(111)", "what_changes": "how the surface is ended", "about": "These values are gathered from the members' own records, and the series may have further members that aren't given here. A pair of members is compared in the methods that have both. The methods disagree on it if two put it in opposite orders, each by more than any stated margin, and it's otherwise too close to tell if one is within that margin. Signs are counted likewise. A percentage is null where the mean size is within the margin. Agreement between methods doesn't show that they're right.", "quantities": [{"quantity": "adsorption energy, in eV", "methods_and_checks": ["Plane-wave PAW DFT, with one adsorbate in a periodic slab's cell. A learned potential proposed the poses, r²SCAN+rVV10 relaxed the best, and the other functionals took its lowest structure, which they relaxed again on metals and left as it was elsewhere, so another form may be lower in them. Each value is for the lowest structure found in which the adsorbate stays whole, counted from the clean slab and the free adsorbate, and is negative for binding. A member that reacted in every start, or in effect in its lowest structure, is missing. Reactions weren't searched for and no barrier was calculated, so a member with no remark on a lower product may be only metastable too. Members can also differ in their cell, as each one's coverage shows, and unlike surfaces in their slab's thickness and in how fully they're ended."], "members": [{"member": "bare bixbyite In₂O₃(111)", "note": "0.6 per nm²; B bonded to the surface's O at 1.41 Å; the search also met a lower product of a reaction, at -3.38 eV in r²SCAN+rVV10; its class is unchecked against measurements", "r²SCAN+rVV10": -2.58, "rev-vdW-DF2": -2.16, "RPBE-D3": -1.91, "HSE06-D3": -2.72, "ωB97M-V": -2.67}, {"member": "fluorinated bixbyite In₂O₃(111), with 3.4 bridging F per nm²", "note": "0.6 per nm²; B bonded to the surface's O at 1.42 Å; its class is unchecked against measurements", "r²SCAN+rVV10": -2.27, "rev-vdW-DF2": -1.81, "RPBE-D3": -1.43, "HSE06-D3": -2.34, "ωB97M-V": -2.3}, {"member": "fluorinated bixbyite In₂O₃(111), with 10.1 F per nm²", "note": "0.6 per nm²; B bonded to the surface's F at 1.41 Å, with 1 In–F bond of the slab opened; its class is unchecked against measurements", "r²SCAN+rVV10": -1.69, "rev-vdW-DF2": -1.37, "RPBE-D3": -1.1, "HSE06-D3": -1.7, "ωB97M-V": -1.71}, {"member": "hydroxylated bixbyite In₂O₃(111), with 3.4 bridging OH per nm²", "note": "0.6 per nm²; B bonded to the surface's O at 1.41 Å, hydrogen-bonded; its class is unchecked against measurements", "r²SCAN+rVV10": -2.49, "rev-vdW-DF2": -2.11, "RPBE-D3": -1.9, "HSE06-D3": -2.6, "ωB97M-V": -2.58}], "agreement": {"margin": 0.05, "all methods": {"on_each_member's_sign": {"agree": 4, "disagree": 0}, "on_each_pair's_order": {"agree": 5, "disagree": 0, "too_close_to_tell": 1}}, "rev-vdW-DF2 against r²SCAN+rVV10": {"on_each_member's_sign": {"agree": 4, "disagree": 0}, "on_each_pair's_order": {"agree": 5, "disagree": 0, "too_close_to_tell": 1}, "mean_difference": 0.395, "mean_absolute_difference_as_percent_of_the_mean_size": 17.5, "mean_absolute_difference_in_changes_between_members_as_percent_of_their_mean_size": 15.9}, "RPBE-D3 against r²SCAN+rVV10": {"on_each_member's_sign": {"agree": 4, "disagree": 0}, "on_each_pair's_order": {"agree": 5, "disagree": 0, "too_close_to_tell": 1}, "mean_difference": 0.673, "mean_absolute_difference_as_percent_of_the_mean_size": 29.8, "mean_absolute_difference_in_changes_between_members_as_percent_of_their_mean_size": 28.7}, "HSE06-D3 against r²SCAN+rVV10": {"on_each_member's_sign": {"agree": 4, "disagree": 0}, "on_each_pair's_order": {"agree": 6, "disagree": 0}, "mean_difference": -0.0825, "mean_absolute_difference_as_percent_of_the_mean_size": 3.7, "mean_absolute_difference_in_changes_between_members_as_percent_of_their_mean_size": 14.9}, "ωB97M-V against r²SCAN+rVV10": {"on_each_member's_sign": {"agree": 4, "disagree": 0}, "on_each_pair's_order": {"agree": 6, "disagree": 0}, "mean_difference": -0.0575, "mean_absolute_difference_as_percent_of_the_mean_size": 2.5, "mean_absolute_difference_in_changes_between_members_as_percent_of_their_mean_size": 9.3}}}]}